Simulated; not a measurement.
{"material": "I4/mmm Ca₄P₂O(001) on Pnma SrIn₂O₄(001)", "family": "junctions of semiconductors and insulators", "design": {"substrate": "SrIn2O4", "film": "Ca4P2O", "fit": 1}, "method": "One abrupt interface between two stoichiometric slabs in vacuum, at 0 K, with the film strained to the substrate. Indices are on the axes of each space group's standard setting. Each crystal was relaxed beforehand in r²SCAN+rVV10 in VASP. The learned potential PET-MAD ranked its faces and endings, and with D3 chose the arrangement, and but for magnetic metals and some other magnets set the film's thinning and inner displacements and each slab's far face, which DFT holds as they are. r²SCAN+rVV10 in our DFT code (PAW, 480 eV, dipole correction) relaxed up to 6 Å on each side of the interface, and the same atoms of each slab alone, for up to three pairs of endings. The values are those of the pair with the highest work of separation less the cost of its two cuts, which is the potential's less what the bare slabs gain in DFT. Band edges are those of the unstrained bulk crystals in HSE06, plus any spin–orbit shift from r²SCAN in VASP, lined up by the atoms' potentials in each slab's middle, and followed to the interface along any field there.", "check_against_measurements": {"summary": "The valence offsets were compared with published measurements on 103 pairs, whatever face was measured, and the conduction offsets on 40, many of them derived from measured gaps. They were 0.91 and 0.93 eV off (root mean square). Half of the valence offsets were within 0.38 eV, but 19 missed by over 1 eV, and the worst by 3.9 eV. Sorted afterwards, those with a face that is said to be made neutral by a partly filled plane, or with a warning of a field, did no better than predicting no change, and those with a gap of over 6 eV were about 1.2 eV off. The work and the dipole are unchecked. About a fifth of the library was added after this comparison: most of its magnets, ordered alloys and semimetals, every crystal of over 24 atoms, and those with Pr, Nd or a noble gas.", "properties": {"valence offset": {"bar": "missed, with a mean error in a change of 0.92 eV, against a bar of 0.35 and 1.76 for predicting no change", "least_change_taken_as_resolved": "0.95 eV"}, "conduction offset": {"bar": "missed, with a mean error in a change of 0.70 eV, against a bar of 0.35 and 1.42 for predicting no change", "least_change_taken_as_resolved": "0.95 eV"}}}, "known_limit": "Our DFT code often warns that a k-mesh, which is shifted off Γ, lacks the crystal's symmetry. For 107 bulk crystals with that warning, the HSE06 gaps were within 0.1 eV of VASP's. Its effect on the slabs is untested.", "warnings": ["Only those faces of SrIn₂O₄ that have small cells were tried, so it may have one of lower energy.", "Nothing tests how far the two crystals would react in time, or whether this interface could be grown. Other faces, endings or oxygen contents can give very different values."], "substrate": {"formula": "SrIn2O4", "space_group": "Pnma", "lattice_lengths_A": [9.829, 3.275, 11.516], "face": "(001)", "cells_in_the_ending": 1, "outer_planes_before_relaxing": "O, SrO at 0.7 Å, In₂ at 1.3 Å, O at 1.6 Å", "on_the_relaxed_bare_face": "each element's outermost atom lies at a depth of 0.0 Å for O, 0.7 Å for Sr and 1.0 Å for In", "hse06_gap_eV": 3.49, "r2scan_rvv10_gap_without_spin_orbit_coupling_eV": 2.58, "spin_orbit_coupling_included": true, "bare_ionisation_energy_eV": 6.8, "bare_electron_affinity_eV": 3.31}, "film": {"formula": "Ca4P2O", "space_group": "I4/mmm", "lattice_lengths_A": [4.483, 4.483, 15.008], "face": "(001)", "cells_in_the_ending": 1, "outer_planes_before_relaxing": "Ca, P at 0.6 Å, Ca₂O at 2.6 Å", "on_the_relaxed_bare_face": "each element's outermost atom lies at a depth of 0.0 Å for Ca, 0.4 Å for P and 2.4 Å for O", "note": "The lattice lengths are the unstrained crystal's, and the bare levels the strained film's.", "hse06_gap_eV": 2.04, "r2scan_rvv10_gap_without_spin_orbit_coupling_eV": 1.58, "spin_orbit_coupling_included": false, "bare_ionisation_energy_eV": 4.21, "bare_electron_affinity_eV": 2.18}, "fit": "3 cells of Ca₄P₂O(001) on 2 of SrIn₂O₄(001), with [1-10] along [010], in 64.4 Å² and 175 atoms; the film is strained by +3.4% and +3.3% in the plane and −1.4% along its normal", "values": {"valence_offset_eV": 2.81, "conduction_offset_eV": 1.36, "work_of_separation_J_per_m2": 1.17, "shortest_distance_across_A": 2.26, "interface_dipole_eV": 0.23, "alignment": "staggered (type II), with the lower conduction edge in SrIn₂O₄ and the higher valence edge in Ca₄P₂O"}, "standard_errors": {}, "definitions": {"valence_offset_eV": "The film's valence edge less the substrate's.", "conduction_offset_eV": "The film's conduction edge less the substrate's.", "work_of_separation_J_per_m2": "The energy to part the interface into two relaxed slabs, with the film still strained.", "shortest_distance_across_A": "The shortest distance between an atom of the substrate and one of the film.", "interface_dipole_eV": "How far joining raises the film's levels against the substrate's, from where a common vacuum level puts them."}, "search": ["the learned potential PET-MAD, with D3's dispersion, relaxed 32 placings, and has a work of separation of 1.31 J/m² for this one", "SrIn₂O₄ ends, before relaxing and in one cell of its face, in O, SrO at 0.7 Å, In₂ at 1.3 Å, O at 1.6 Å", "Ca₄P₂O ends, before relaxing and in one cell of its face, in Ca, P at 0.6 Å, Ca₂O at 2.6 Å"], "other_endings": [], "bonding": "shortest distance across 2.26 Å (Ca–O, the film's atom first); contacts within 1.17 times their covalent radii and 0.7 Å of both atoms' shortest: Ca–O 7.8 per nm² at 2.26–2.58 Å, P–Sr 3.1 per nm² at 3.40–3.45 Å", "structure": {"cell_A": [[-6.55, 0.0, 0.0], [-3.275, -9.829, 0.0], [0.0, 0.0, 57.6]], "symbols": "O O Sr In In O O O O In In Sr O O O O Sr In In O O O O In In Sr O O O O Sr In In O O O O In In Sr O O O O Sr In In O O O O In In Sr O O O O Sr In In O O O O In In Sr O O O O Sr In In O O O O In In Sr O O O O Sr In In O O O O In In Sr O O O O Sr In In O O O O In In Sr O O Ca P Ca Ca O P Ca Ca P Ca Ca O P Ca Ca P Ca Ca O P Ca Ca P Ca Ca O P Ca Ca P Ca Ca O P Ca Ca P Ca Ca O P Ca Ca P Ca Ca O P Ca Ca P Ca Ca O P Ca Ca P Ca Ca O P Ca", "substrate_atoms": 112, "positions_from_the_learned_potential_A": [[-2.45, -0.12, 7.01], [-4.09, -7.0, 7.62], [-5.73, -2.35, 7.76], [-5.73, -5.83, 8.12], [-4.09, -9.11, 7.99], [-4.1, -4.24, 8.21], [-4.09, -1.35, 9.22], [-5.73, -8.67, 9.61], [-5.73, -5.65, 10.22], [-5.73, -0.78, 10.59], [-4.09, -4.21, 10.59], [-4.09, -7.46, 11.06], [-5.73, -2.91, 11.24], [-4.09, -0.24, 11.88], [-4.09, -5.13, 12.59], [-5.73, -7.8, 13.16], [-4.09, -2.51, 13.33], [-4.09, -9.14, 13.81], [-5.73, -5.71, 13.87], [-5.73, -0.79, 14.23], [-5.73, -3.72, 14.85], [-4.09, -6.11, 15.33], [-4.09, -9.04, 15.95], [-4.09, -4.12, 16.31], [-5.73, -0.69, 16.37], [-5.73, -7.31, 16.85], [-4.09, -2.03, 17.02], [-5.73, -4.69, 17.59], [-5.73, -9.61, 18.34], [-4.09, -6.95, 18.92], [-5.73, -2.4, 19.09], [-5.73, -5.6, 19.57], [-4.09, -9.03, 19.62], [-4.09, -4.12, 19.99], [-4.09, -1.19, 20.61], [-5.73, -8.64, 21.09], [-5.73, -5.71, 21.71], [-5.73, -0.8, 22.07], [-4.09, -4.23, 22.13], [-4.09, -7.43, 22.6], [-5.73, -2.88, 22.77], [-4.09, -0.22, 23.35], [-4.1, -5.19, 24.09], [-5.72, -7.81, 24.72], [-4.09, -2.47, 24.8], [-4.08, -9.14, 25.24], [-5.74, -5.73, 25.35], [-5.76, -0.64, 25.85], [-5.68, -3.76, 26.25], [-4.07, -6.26, 26.87], [-4.03, -9.13, 28.54], [-4.12, -4.21, 27.73], [-5.68, -0.77, 28.02], [-5.72, -7.25, 28.44], [-4.07, -2.11, 28.46], [-5.82, -4.81, 28.94], [-5.73, -0.12, 7.01], [-7.37, -7.0, 7.62], [-2.46, -2.35, 7.76], [-2.46, -5.83, 8.12], [-7.37, -9.11, 7.99], [-7.37, -4.24, 8.21], [-0.82, -1.35, 9.22], [-9.01, -8.67, 9.61], [-2.46, -5.65, 10.22], [-2.46, -0.78, 10.59], [-7.37, -4.21, 10.59], [-7.37, -7.46, 11.06], [-2.46, -2.91, 11.24], [-0.82, -0.24, 11.88], [-7.37, -5.13, 12.59], [-9.01, -7.8, 13.16], [-7.37, -2.51, 13.33], [-7.37, -9.14, 13.81], [-2.46, -5.71, 13.87], [-2.46, -0.79, 14.23], [-2.46, -3.72, 14.85], [-7.37, -6.11, 15.33], [-7.37, -9.04, 15.95], [-7.37, -4.12, 16.31], [-2.46, -0.69, 16.37], [-2.46, -7.31, 16.85], [-0.82, -2.03, 17.02], [-2.46, -4.69, 17.59], [-9.01, -9.61, 18.34], [-7.37, -6.95, 18.92], [-2.46, -2.4, 19.09], [-2.46, -5.6, 19.57], [-7.37, -9.03, 19.62], [-7.37, -4.12, 19.99], [-0.82, -1.19, 20.61], [-9.01, -8.64, 21.09], [-2.46, -5.71, 21.71], [-2.46, -0.8, 22.07], [-7.37, -4.23, 22.13], [-7.37, -7.43, 22.6], [-2.46, -2.88, 22.77], [-0.82, -0.22, 23.35], [-7.37, -5.17, 24.1], [-9.01, -7.81, 24.7], [-7.37, -2.49, 24.9], [-7.37, -9.1, 25.39], [-2.46, -5.74, 25.35], [-2.41, -0.62, 25.86], [-2.52, -3.77, 26.25], [-7.39, -6.16, 26.83], [-7.37, -9.07, 27.62], [-7.38, -4.06, 27.72], [-2.47, -0.74, 28.03], [-2.43, -7.16, 28.52], [-0.81, -1.98, 27.86], [-2.39, -4.62, 29.04], [-3.92, -2.6, 50.59], [-7.2, -2.61, 50.15], [-5.56, -4.24, 48.13], [-5.56, -0.97, 48.13], [-3.92, -2.6, 48.17], [-7.2, -2.6, 46.13], [-3.92, -2.6, 45.56], [-7.2, -2.6, 43.28], [-3.92, -2.6, 42.72], [-5.56, -0.96, 40.72], [-5.56, -4.24, 40.72], [-7.2, -2.6, 40.72], [-3.93, -2.6, 38.73], [-7.2, -2.6, 38.16], [-3.92, -2.6, 35.88], [-7.2, -2.6, 35.32], [-5.53, -4.25, 33.4], [-5.53, -0.99, 33.26], [-3.92, -2.63, 33.45], [-7.27, -2.46, 31.45], [-3.56, -3.09, 30.53], [-7.19, -5.87, 50.59], [-3.93, -5.89, 50.15], [-8.83, -7.52, 48.13], [-2.29, -4.25, 48.13], [-7.2, -5.88, 48.17], [-3.93, -5.88, 46.13], [-7.2, -5.88, 45.56], [-3.92, -5.88, 43.28], [-7.2, -5.88, 42.72], [-2.29, -4.24, 40.72], [-8.84, -7.52, 40.72], [-3.92, -5.88, 40.72], [-7.2, -5.88, 38.73], [-3.92, -5.88, 38.16], [-7.2, -5.88, 35.88], [-3.92, -5.88, 35.32], [-8.82, -7.51, 33.19], [-2.29, -4.26, 33.47], [-7.2, -5.83, 33.41], [-3.96, -6.07, 31.37], [-7.15, -5.13, 30.73], [-3.92, -9.15, 50.59], [-7.2, -9.16, 50.15], [-2.28, -0.97, 48.13], [-5.56, -7.52, 48.13], [-3.92, -9.16, 48.17], [-7.2, -9.16, 46.13], [-3.92, -9.16, 45.56], [-7.2, -9.16, 43.28], [-3.92, -9.16, 42.72], [-5.56, -7.52, 40.72], [-2.29, -0.96, 40.72], [-7.2, -9.15, 40.72], [-3.93, -9.16, 38.73], [-7.2, -9.16, 38.16], [-3.92, -9.16, 35.88], [-7.2, -9.16, 35.32], [-2.31, -0.99, 33.37], [-5.58, -7.5, 33.24], [-3.93, -9.18, 33.32], [-7.2, -9.09, 31.03], [-4.05, -9.35, 30.89]], "relaxed_positions_A": [[-2.45, -0.12, 7.01], [-4.09, -7.0, 7.62], [-5.73, -2.35, 7.76], [-5.73, -5.83, 8.12], [-4.09, -9.11, 7.99], [-4.1, -4.24, 8.21], [-4.09, -1.35, 9.22], [-5.73, -8.67, 9.61], [-5.73, -5.65, 10.22], [-5.73, -0.78, 10.59], [-4.09, -4.21, 10.59], [-4.09, -7.46, 11.06], [-5.73, -2.91, 11.24], [-4.09, -0.24, 11.88], [-4.09, -5.13, 12.59], [-5.73, -7.8, 13.16], [-4.09, -2.51, 13.33], [-4.09, -9.14, 13.81], [-5.73, -5.71, 13.87], [-5.73, -0.79, 14.23], [-5.73, -3.72, 14.85], [-4.09, -6.11, 15.33], [-4.09, -9.04, 15.95], [-4.09, -4.12, 16.31], [-5.73, -0.69, 16.37], [-5.73, -7.31, 16.85], [-4.09, -2.03, 17.02], [-5.73, -4.69, 17.59], [-5.73, -9.61, 18.34], [-4.09, -6.95, 18.92], [-5.73, -2.4, 19.09], [-5.73, -5.6, 19.57], [-4.09, -9.03, 19.62], [-4.09, -4.12, 19.99], [-4.09, -1.19, 20.61], [-5.73, -8.64, 21.09], [-5.73, -5.71, 21.71], [-5.73, -0.8, 22.07], [-4.09, -4.23, 22.13], [-4.09, -7.43, 22.6], [-5.73, -2.88, 22.77], [-4.09, -0.22, 23.35], [-4.1, -5.2, 24.06], [-5.72, -7.81, 24.68], [-4.09, -2.46, 24.82], [-4.08, -9.13, 25.25], [-5.74, -5.74, 25.34], [-5.76, -0.64, 25.83], [-5.68, -3.77, 26.23], [-4.08, -6.27, 26.83], [-4.03, -9.13, 28.51], [-4.13, -4.22, 27.73], [-5.69, -0.77, 28.01], [-5.72, -7.26, 28.42], [-4.07, -2.12, 28.44], [-5.83, -4.83, 28.92], [-5.73, -0.12, 7.01], [-7.37, -7.0, 7.62], [-2.46, -2.35, 7.76], [-2.46, -5.83, 8.12], [-7.37, -9.11, 7.99], [-7.37, -4.24, 8.21], [-0.82, -1.35, 9.22], [-9.01, -8.67, 9.61], [-2.46, -5.65, 10.22], [-2.46, -0.78, 10.59], [-7.37, -4.21, 10.59], [-7.37, -7.46, 11.06], [-2.46, -2.91, 11.24], [-0.82, -0.24, 11.88], [-7.37, -5.13, 12.59], [-9.01, -7.8, 13.16], [-7.37, -2.51, 13.33], [-7.37, -9.14, 13.81], [-2.46, -5.71, 13.87], [-2.46, -0.79, 14.23], [-2.46, -3.72, 14.85], [-7.37, -6.11, 15.33], [-7.37, -9.04, 15.95], [-7.37, -4.12, 16.31], [-2.46, -0.69, 16.37], [-2.46, -7.31, 16.85], [-0.82, -2.03, 17.02], [-2.46, -4.69, 17.59], [-9.01, -9.61, 18.34], [-7.37, -6.95, 18.92], [-2.46, -2.4, 19.09], [-2.46, -5.6, 19.57], [-7.37, -9.03, 19.62], [-7.37, -4.12, 19.99], [-0.82, -1.19, 20.61], [-9.01, -8.64, 21.09], [-2.46, -5.71, 21.71], [-2.46, -0.8, 22.07], [-7.37, -4.23, 22.13], [-7.37, -7.43, 22.6], [-2.46, -2.88, 22.77], [-0.82, -0.22, 23.35], [-7.37, -5.17, 24.07], [-9.01, -7.82, 24.66], [-7.37, -2.48, 24.93], [-7.37, -9.09, 25.4], [-2.46, -5.75, 25.34], [-2.41, -0.62, 25.84], [-2.53, -3.78, 26.23], [-7.39, -6.16, 26.8], [-7.37, -9.06, 27.6], [-7.39, -4.06, 27.71], [-2.47, -0.74, 28.03], [-2.43, -7.16, 28.53], [-0.81, -1.98, 27.8], [-2.41, -4.62, 29.02], [-3.91, -2.57, 50.56], [-7.2, -2.59, 50.13], [-5.55, -4.22, 48.11], [-5.56, -0.95, 48.11], [-3.92, -2.58, 48.15], [-7.19, -2.58, 46.11], [-3.92, -2.58, 45.54], [-7.19, -2.58, 43.26], [-3.92, -2.58, 42.69], [-5.55, -0.94, 40.7], [-5.55, -4.22, 40.7], [-7.19, -2.58, 40.7], [-3.92, -2.58, 38.71], [-7.19, -2.58, 38.14], [-3.92, -2.58, 35.86], [-7.19, -2.58, 35.29], [-5.52, -4.22, 33.39], [-5.54, -0.98, 33.26], [-3.91, -2.6, 33.43], [-7.28, -2.44, 31.42], [-3.56, -3.08, 30.52], [-7.19, -5.85, 50.56], [-3.92, -5.87, 50.13], [-8.83, -7.5, 48.11], [-2.28, -4.22, 48.11], [-7.19, -5.86, 48.15], [-3.92, -5.86, 46.11], [-7.19, -5.86, 45.54], [-3.92, -5.86, 43.26], [-7.19, -5.86, 42.69], [-2.28, -4.22, 40.7], [-8.83, -7.5, 40.7], [-3.92, -5.86, 40.7], [-7.19, -5.86, 38.71], [-3.92, -5.86, 38.14], [-7.19, -5.86, 35.86], [-3.92, -5.86, 35.29], [-8.83, -7.48, 33.19], [-2.28, -4.22, 33.45], [-7.19, -5.81, 33.36], [-3.97, -6.04, 31.35], [-7.12, -5.14, 30.75], [-3.91, -9.13, 50.56], [-7.2, -9.14, 50.13], [-2.28, -0.95, 48.11], [-5.56, -7.5, 48.11], [-3.92, -9.14, 48.15], [-7.19, -9.14, 46.11], [-3.92, -9.13, 45.54], [-7.19, -9.14, 43.26], [-3.92, -9.14, 42.69], [-5.55, -7.5, 40.7], [-2.28, -0.94, 40.7], [-7.19, -9.13, 40.7], [-3.92, -9.14, 38.71], [-7.19, -9.13, 38.14], [-3.92, -9.14, 35.86], [-7.19, -9.14, 35.29], [-2.3, -0.97, 33.36], [-5.58, -7.48, 33.25], [-3.92, -9.16, 33.3], [-7.19, -9.06, 30.98], [-4.05, -9.32, 30.89]], "largest_force_eV_per_A": 0.03}, "run_times": ["structure search with the learned potential PET-MAD and D3 (175 atoms): 339 s on 16 vCPUs (AMD EPYC).", "r²SCAN+rVV10 potentials and edges of a bulk crystal in our DFT code, 2 runs (7 to 28 atoms): 5 to 10 s each on 16 vCPUs (AMD EPYC).", "HSE06 band edges of a bulk crystal in our DFT code (28 atoms): 8 s on 60 vCPUs (AMD EPYC).", "HSE06 band edges of a bulk crystal in our DFT code (7 atoms): 6 s on 16 vCPUs (AMD EPYC).", "r²SCAN+rVV10 relaxation of a slab in our DFT code, 3 runs (63 to 175 atoms): 38 to 667 s each on 16 vCPUs (AMD EPYC, Intel Xeon).", "r²SCAN+rVV10 single point of a slab in our DFT code, 3 runs (63 to 175 atoms): 55 to 326 s each on 16 vCPUs (Intel Xeon)."]}